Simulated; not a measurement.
{"formula": "FrNaS", "space_group": "P4/nmm", "property": "effective masses", "method": {"name": "r²SCAN+rVV10 without spin–orbit coupling or phonons, as the bare bands' conductivity masses, averaged over each edge's carriers at 300 K", "program": "The DFT code and BoltzTraP2 26.3.1", "known_error": "In our tests against HSE06 with spin–orbit coupling, r²SCAN's mean masses were 8% off for the electrons of 12 semiconductors and 13% off for the holes of nine, which were mostly too light."}, "notes": ["A carrier's mass is the harmonic mean over directions.", "The distance to the next band is the least at one k-point, among the states within 0.1 eV of the edge.", "Spin–orbit coupling on its heavy atoms can change the masses markedly.", "Spin–orbit coupling splits a degenerate valence top, and can make the holes' density-of-states mass lighter.", "The remaining notes are on the crystal's structure and ground state.", "Rough estimates, from structures that learned potentials relaxed, put some other structures of this formula higher, and DFT didn't calculate them.", "Nearly all the compounds of Fr from which the hull is built are copies of like elements' compounds, so a missing competing phase is likelier than usual.", "The gap in r²SCAN+rVV10 is typically 20 to 30% too narrow, by our tests."], "structure": {"origin_choice": 2, "cell": {"a": 4.8, "c": 7.976}, "sites": [["Fr", "2c", 0.25, 0.25, 0.351], ["Na", "2a", 0.75, 0.25, 0], ["S", "2c", 0.25, 0.25, 0.8138]], "relaxed_in": "r²SCAN+rVV10", "starting_structure": "a guess, made by putting other elements into another crystal's structure, with its cell estimated from like compounds, by learned potentials and a fit to DFT's volumes"}, "values": {"electron_mass_mₑ": 0.25, "electron_masses_by_direction_mₑ": {"in the ab plane": 0.25, "along c": 0.26}, "electron_density_of_states_mass_mₑ": 0.25, "effective_density_of_conduction_states_at_300_K_per_cm3": 3.1e+18, "conduction_bottom_at": "Γ", "distance_to_the_next_conduction_band_eV": 0.27, "hole_mass_mₑ": 2.2, "hole_masses_by_direction_mₑ": {"in the ab plane": 1.8, "along c": 4.1}, "hole_density_of_states_mass_mₑ": 3.7, "effective_density_of_valence_states_at_300_K_per_cm3": 1.8e+20, "valence_top_at": "Z", "distance_to_the_next_valence_band_eV": 0.0}, "ground_state": {"method": "r²SCAN+rVV10", "program": "dft", "energy_above_hull_meV_per_atom": 0, "magnetic_order": "none"}, "notes_on_the_results": {"notes": ["Two bands meet at the valence top, to within 5 meV."]}, "run_times": {"this_property": ["r²SCAN+rVV10 single point with band energies (6 atoms, 75 k-points, bands at 40 k-points): 21 s on 4 vCPUs (Intel Xeon).", "r²SCAN+rVV10 single point with band energies, 5 runs (6 atoms, 75 k-points): from 9 s (bands at 246 k-points) to 14 s (bands at 144 k-points) on 16 vCPUs (Intel Xeon), summing to 57 s.", "BoltzTraP2, band interpolation and Boltzmann transport (6 atoms, 7 bands, 601 irreducible k-points): 16 s on 4 vCPUs (AMD EPYC).", "Together these used 18 vCPU-minutes."]}}